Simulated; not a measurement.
{"material": "amorphous Si₅₆La₃₀Al₁₄ oxide", "family": "silicate, aluminate and oxynitride glasses", "design": {"Al": 14, "Mg": 0, "Sr": 0, "La": 30, "Y": 0, "Sc": 0, "Ta": 0, "Ti": 0, "nitrogen": 0}, "nominal_atomic_percent": {"Si": 20.14, "La": 10.79, "Al": 5.04, "O": 64.03}, "method": "One small cell of this glass, which a learned potential quenched from the melt. r²SCAN in the DFT code relaxed the atoms without spin, in a cell whose volume the potential had set, and HSE06 was run on the result. A gap lies between a cell's highest filled and lowest empty levels at Γ, so tail and defect states count. The formation energy is from the elements' crystals and O₂ and N₂ molecules, with no correction. The quench is many orders of magnitude faster than any real melt's, and the glass has no hydrogen or pores, so a deposited film may be denser or lighter. This composition may crystallise or unmix when it is really melted.", "check_against_measurements": "None of these values has been checked against measurements.", "atoms_in_the_cell": {"Al": 4, "La": 8, "O": 50, "Si": 16}, "shows_crystalline_order": false, "formation_energy_ev_per_atom": -3.197, "r2scan_gap_ev": 4.186, "hse06_gap_ev": 5.481, "relaxation": {"converged": true, "steps": 12, "energy_change_ev": -0.158, "largest_force_left_ev_per_angstrom": 0.051}, "structure_from_the_learned_potential": {"cubic_cell_side_angstrom": 10.444, "positions_angstrom": {"Al": [[3.606, 8.251, 9.976], [0.732, 10.186, 6.54], [1.353, 3.665, 5.543], [0.656, 5.567, 9.799]], "La": [[3.254, 2.716, 8.479], [0.852, 0.856, 0.172], [7.078, 0.779, 7.999], [5.818, 7.63, 2.005], [1.271, 8.652, 3.21], [6.832, 4.559, 8.997], [7.477, 1.32, 1.811], [0.038, 6.754, 6.201]], "O": [[5.629, 2.931, 5.022], [4.738, 4.213, 9.916], [6.852, 3.777, 2.934], [3.246, 7.036, 6.313], [8.198, 2.51, 4.834], [7.612, 3.357, 0.536], [0.372, 9.57, 8.165], [7.481, 9.233, 1.258], [9.799, 4.557, 9.246], [5.959, 1.04, 10.126], [2.264, 0.201, 2.418], [9.751, 0.643, 5.978], [0.486, 6.196, 0.962], [2.38, 0.388, 6.653], [10.376, 6.812, 3.502], [0.486, 2.504, 4.617], [4.284, 8.166, 8.427], [4.328, 5.126, 4.865], [3.309, 4.664, 1.639], [6.515, 7.244, 4.071], [0.632, 2.231, 8.663], [8.366, 7.211, 6.062], [5.865, 6.921, 6.666], [9.001, 4.92, 2.282], [5.115, 4.007, 7.339], [7.677, 9.272, 8.963], [8.859, 0.628, 0.038], [4.031, 6.738, 0.314], [3.08, 7.238, 3.647], [6.831, 5.786, 0.962], [0.509, 6.971, 8.697], [3.008, 3.202, 6.08], [9.858, 8.703, 0.023], [2.946, 2.674, 3.205], [3.949, 0.629, 4.506], [8.389, 2.819, 8.025], [0.19, 4.065, 6.844], [4.83, 1.152, 7.148], [2.318, 4.994, 9.581], [4.539, 9.32, 0.572], [7.262, 4.995, 5.348], [0.838, 8.818, 5.426], [3.287, 1.006, 10.08], [1.029, 4.484, 2.883], [1.741, 5.375, 5.176], [9.341, 0.831, 3.222], [4.648, 9.251, 6.089], [1.928, 8.74, 10.139], [4.718, 1.06, 1.994], [1.515, 2.811, 0.928]], "Si": [[8.398, 9.48, 10.375], [3.428, 1.136, 3.066], [3.619, 5.173, 0.137], [3.122, 6.216, 4.887], [9.601, 1.597, 4.645], [2.162, 3.625, 2.134], [4.529, 3.824, 5.841], [0.555, 8.464, 9.306], [7.034, 3.601, 4.56], [10.44, 5.639, 2.396], [7.584, 4.538, 1.647], [6.993, 6.649, 5.472], [4.539, 7.848, 6.895], [9.963, 3.32, 8.167], [3.914, 0.278, 6.112], [4.614, 0.502, 0.409]]}}, "structure_relaxed_by_dft": {"cubic_cell_side_angstrom": 10.444, "positions_angstrom": {"Al": [[3.577, 8.278, 9.93], [0.763, 10.105, 6.278], [1.379, 3.705, 5.632], [0.616, 5.577, 9.889]], "La": [[3.167, 2.719, 8.567], [0.699, 0.972, 0.483], [7.003, 0.818, 8.056], [5.804, 7.62, 2.036], [1.449, 8.398, 2.981], [6.834, 4.59, 9.004], [7.375, 1.354, 1.792], [0.097, 6.894, 6.195]], "O": [[5.671, 2.874, 5.066], [4.724, 4.281, 9.919], [6.8, 3.855, 2.954], [3.297, 7.077, 6.308], [8.205, 2.466, 4.689], [7.539, 3.383, 0.554], [0.283, 9.262, 7.775], [7.47, 9.224, 1.236], [9.773, 4.512, 9.388], [5.834, 1.057, 10.152], [2.208, 0.193, 2.496], [9.839, 0.575, 5.636], [0.486, 6.264, 1.056], [2.365, 0.301, 6.625], [10.318, 6.771, 3.572], [0.476, 2.665, 4.615], [4.367, 8.154, 8.434], [4.393, 5.078, 4.977], [3.375, 4.681, 1.666], [6.563, 7.162, 4.058], [0.573, 2.166, 8.822], [8.391, 7.168, 6.095], [5.903, 6.897, 6.662], [9.043, 4.815, 2.266], [5.161, 3.93, 7.398], [7.574, 9.292, 8.935], [8.696, 0.698, 10.425], [3.97, 6.786, 0.344], [3.253, 7.108, 3.628], [6.893, 5.842, 0.98], [0.42, 6.914, 8.749], [3.031, 3.169, 6.139], [9.852, 8.877, 10.321], [2.96, 2.666, 3.22], [3.954, 0.631, 4.541], [8.393, 2.843, 8.038], [0.302, 4.029, 7.015], [4.759, 1.14, 7.198], [2.283, 5.012, 9.647], [4.452, 9.324, 0.601], [7.296, 4.945, 5.393], [0.993, 8.78, 5.132], [3.164, 1.025, 10.166], [1.11, 4.563, 2.932], [1.795, 5.393, 5.243], [9.499, 1.115, 2.905], [4.724, 9.259, 6.101], [1.896, 8.79, 9.955], [4.682, 1.018, 2.034], [1.509, 2.932, 0.967]], "Si": [[8.324, 9.532, 10.329], [3.392, 1.109, 3.112], [3.602, 5.213, 0.159], [3.199, 6.176, 4.943], [9.676, 1.674, 4.441], [2.216, 3.674, 2.186], [4.566, 3.745, 5.908], [0.511, 8.473, 9.157], [7.044, 3.586, 4.559], [10.427, 5.616, 2.462], [7.574, 4.555, 1.672], [7.034, 6.597, 5.481], [4.601, 7.851, 6.897], [9.971, 3.302, 8.287], [3.906, 0.247, 6.14], [4.501, 0.505, 0.443]]}}, "run_times": ["a learned potential's quench at 7 K/ps in LAMMPS, 4 melts to a run, 4 runs (398 to 403 atoms): 3,530 to 3,688 s each on 4 vCPUs (AMD EPYC).", "a learned potential's quench of 6 small cells in LAMMPS (78 atoms): 297 s on 4 vCPUs (AMD EPYC).", "r²SCAN relaxation, 6 runs (78 to 83 atoms): 19 to 92 s each on 16 vCPUs (AMD EPYC, Intel Xeon).", "r²SCAN single point, 6 runs (78 to 83 atoms): 6 to 11 s each on 16 vCPUs (AMD EPYC, Intel Xeon).", "HSE06 single point, 6 runs (78 to 83 atoms): 13 to 23 s each on 16 vCPUs (AMD EPYC, Intel Xeon)."]}